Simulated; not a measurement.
{"formula": "LaRhC2", "space_group": "Cc", "property": "orbital make-up of the electronic states", "method": {"name": "r²SCAN, with Löwdin's projections of the states", "program": "our DFT code", "known_error": "In our tests on 61 crystals, our DFT code and VASP agreed within 0.05 eV on a centre and 1 point on a share nine times in ten, but another choice of orbitals often changes a share by 10 to 60% of itself, and typically moves a centre by 0.1 eV, or by 0.3 for an early metal's d and 0.7 for a metal's p."}, "notes": ["Our DFT code projects the states on free atoms' orbitals, made orthogonal by Löwdin's method, and our own script averages over energy, so counts and shares are approximate.", "A shell's centre is the mean energy of the middle 80% of its filled states, over all its element's atoms, and its marks are the means around their 10% and 90% points. Its count includes its share of the bonds, so a formally empty shell has one too.", "Energies are from the Fermi level, and states are counted down to −12 eV, or −17 for La 5d and C 2p. A shell may have gaps between its marks, so its centre is a mean and needn't be a level. Weight in a distant band can pull a mark far out, and the centre too.", "Densities of states are of both spins, and are converged to about 5%, except beside narrow peaks and in dips. Those at the Fermi level are averaged over about 0.1 eV, so beside a steep edge they take in its tail.", "The rest of the states lies in shells that aren't named, such as most elements' outer s, or in no orbital, as between the atoms. Most metals' empty p shells aren't projected on, so their neighbours' counts and shares take in part of that weight.", "The d shell of La is wide enough to take in part of the neighbours' states, so its weight in the filled states and at the Fermi level can be too high.", "The f shell of La is empty in the free atom, so its count is mixed in from other states, and its weight in the filled states and at the Fermi level depends much on the projection."], "caution": "The crystal's structure or ground state is in some doubt; see the notes after the results.", "values": {"filled_shells": {"La 5d": {"electrons_per_atom": 1.8, "centre_eV": -3.55, "lower_mark_eV": -8.5, "upper_mark_eV": -1.1}, "La 4f": {"electrons_per_atom": 0.2, "centre_eV": -2.23, "lower_mark_eV": -5.9, "upper_mark_eV": -0.6}, "Rh 4d": {"electrons_per_atom": 8.0, "centre_eV": -2.91, "lower_mark_eV": -6.2, "upper_mark_eV": -1.2}, "C 2p": {"electrons_per_atom": 3.1, "centre_eV": -5.07, "lower_mark_eV": -9.7, "upper_mark_eV": -1.6}}, "states_at_the_fermi_level_per_eV_per_atom": 0.071, "mean_states_per_eV_per_atom_in_ranges_from_the_fermi_level": {"−1.5 to 0 eV": 0.38, "−0.3 to 0 eV": 0.092, "0 to 0.3 eV": 0.18, "0 to 1.5 eV": 0.34}, "shares_at_the_fermi_level_percent": {"Rh 4d": 35, "La 5d": 28, "C 2p": 24, "La 4f": 6, "the rest": 8}, "states_at_the_fermi_level_per_eV_per_atom_of_its_element": {"La 5d": 0.079, "La 4f": 0.016, "Rh 4d": 0.098, "C 2p": 0.034}}, "structure": {"cell": {"a": 5.622, "b": 5.641, "c": 7.835, "beta": 102.23}, "sites": [["La", "4a", 0, 0.0757, 0], ["Rh", "4a", 0.0599, 0.4221, 0.6878], ["C", "4a", 0.3364, 0.177, 0.7747], ["C", "4a", 0.4816, 0.0843, 0.9181]], "relaxed_in": "r²SCAN", "starting_structure": "a guess, made by putting other elements into another crystal's structure, and relaxing or resizing it with learned potentials"}, "ground_state": {"method": "r²SCAN", "program": "our DFT code", "energy_above_hull_meV_per_atom": 0, "magnetic_order": "none"}, "notes_on_the_results": {"notes": ["Within 1.5 eV of the Fermi level the density of states, per eV and atom and averaged over about 0.1 eV, is highest (0.82) at the lower end of that range. Within 1.5 eV of the Fermi level it is lowest (0.064) at +0.05 eV.", "The remaining notes are on the crystal's structure and ground state.", "The ground state's bands, in r²SCAN, touch or overlap only slightly, and that functional can close a real gap."]}, "run_times": {"this_property": ["Our DFT code, r²SCAN single point with density of states (8 atoms, 405 k-points, 2,601-point k-mesh for the density of states): 36 s on 16 vCPUs (AMD EPYC)."]}}